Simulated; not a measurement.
{"formula": "Hf2Ir5Ge", "space_group": "Pbam", "property": "Bader charges", "method": {"name": "r²SCAN, with Bader's analysis of the density", "program": "our DFT code", "known_error": "In our tests on over 100 crystals, our DFT code's and VASP's mean charges of an element differed by 0.01 e in the median, and by about 0.3 e at most, in perchlorates, where our DFT code's match a calculation with all the electrons."}, "notes": ["Sites are numbered by element in the order of the structure's list, and are given only where an element's atoms differ by 0.05 e or more.", "A Bader charge is not an oxidation state: in a salt it's usually smaller, and in an alloy it also counts how the atoms share the space.", "Our own script averages the atoms' charges, and gives any maximum of the density on a bond between two like atoms of a non-metal or metalloid to those atoms.", "Electrons between the atoms, as in an electride, count as an atom's unless the density has a maximum there.", "The values leave out spin–orbit coupling."], "values": {"mean_charges_e": {"Hf": 1.9, "Ir": -0.83, "Ge": 0.37}, "charges_of_unlike_sites_e": {"Ir1": -0.85, "Ir2": -0.87, "Ir3": -0.79}, "mean_basin_volumes_Å3": {"Hf": 11.0, "Ir": 17.7, "Ge": 12.7}}, "structure": {"cell": {"a": 5.572, "b": 10.994, "c": 4.026}, "sites": [["Hf", "4g", 0.1924, 0.1382, 0], ["Ir", "2b", 0, 0, 0.5], ["Ir", "4g", 0.197, 0.3888, 0], ["Ir", "4h", 0.0523, 0.749, 0.5], ["Ge", "2d", 0, 0.5, 0.5]], "relaxed_in": "r²SCAN", "starting_structure": "a guess, made by putting other elements into another crystal's structure, and relaxing or resizing it with learned potentials"}, "ground_state": {"method": "r²SCAN", "program": "our DFT code", "energy_above_hull_meV_per_atom": 0, "magnetic_order": "none"}, "run_times": {"this_property": ["Our DFT code, r²SCAN single point with Bader charges (16 atoms, 378 k-points): 20 s on 16 vCPUs (AMD EPYC)."]}}